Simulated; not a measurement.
{"property": "local vibrational modes of a defect", "host": "α-quartz SiO₂", "formula": "SiO2", "defect": "C on a site of Si paired with Sn on a site of Si", "symbol": "C_Si–Sn_Si", "charge": "0", "space_group_of_the_host": "P3_221", "series": ["Local modes of C on a site of Si paired with another defect, in α-quartz SiO₂", "Local modes of C_Si–Sn_Si in α-quartz SiO₂, by charge", "Local modes of C_Si–Sn_Si(0) across hosts"], "method": "Every value is calculated by DFT, and not measured, in the plane-wave PAW program VASP 6.6.1, and is in the meta-GGA r²SCAN unless it's under another method's name. The cell has 72 sites, on the lattice of r²SCAN in our DFT code, with one mean-value k-point, a cutoff of 500 eV and the PAW files C_GW_new, O_GW_new, Si and Sn_d. Each run began with a rough one in PBEsol. The form and spin that it starts from were the lowest at this charge in HSE06, in a search of many sites, shapes and spins in our DFT code, on an earlier build, in which this charge is stable for some Fermi levels. That leaves out states whose carrier spreads into the host's bands. Such a search misses a lower form in about 4% of cases. r²SCAN relaxed that start, and moved the light atom (C#1) by ±0.02 Å along three axes. The other force constants began as the perfect supercell's in r²SCAN, with guessed springs for new bonds. Those that a local mode needs were then calculated, by further moves along it, until at least 95% of it lay along calculated moves. That analysis is by our own code. To compare methods, the screened hybrid HSE06 and the GGAs PBEsol and RPBE were each set to relax the defect in that cell, and to move it there along the highest of those modes, up to three (only the highest of a degenerate set), allowing for a small change in their shape. All keep that one lattice. Each method's own would change its values. There is no dispersion term, spin–orbit coupling, temperature or zero-point expansion of the lattice.", "lab_check": "For modes of heavier atoms, r²SCAN passed a check against 45 measured lines in semiconductors, with none in an oxide. It found no mode for one. Its harmonic values of the rest were 2.0% off on average and 9% at worst, and its changes between defects in one host were 8% off, with the right sign in 269 of the 270 that were over 3%. HSE06 was about 2% off, and PBEsol and RPBE 3 to 4% too low. Over both H and heavier atoms, 45 isotope shifts were 4.6% off. Most of the measured lines were read in abstracts, reviews and tables, and no mode in a gap of the host's bands was among them.", "known_error": "In 95 defects in oxides, nitrides and other crystals with wide gaps, a cell of about twice this size changed local modes by 0.5% on average and 2.6% at most, but for one that relaxed otherwise. A 2×2×2 k-mesh changed those of about 120 defects by 0.2% on average and 3% at most. Harder PAW files at 950 eV changed 115 defects' modes by 0.5% on average and 7% at most. Moving every atom changed three defects' by at most 0.2%. A mode near a band's edge can count as local in one cell and not in another, and one can be missed if it's weakly localised, above all in a gap, or if it lies mostly on a displaced neighbour. Under 1,000 cm⁻¹ HSE06's values, which come from its forces, are now and then rough. ", "definitions": "A local mode here lies outside the perfect crystal's phonon bands (over 1% above their top, or in a gap and 2.5% clear of them), and has at least 30% of its kinetic energy on the light atoms and their neighbours. The defect's other atoms may have modes of their own, which are given apart, and only where they were calculated and lie over 2% above the bands. The point group is that of the atoms within about 3 Å of the defect, to 0.05 Å. Modes that it makes degenerate are given as one, at their mean, since the cell's shape and its k-points can split them, and can lower the point group too. Wavenumbers are harmonic unless they're called anharmonic, and are for each element's commonest isotope. Whether a mode shows in infrared absorption or Raman scattering isn't calculated. A light atom's force constants and own wavenumbers are with every other atom held, along its three principal axes, and aren't lines of a spectrum. Its quartiles are those of the wavenumbers among which its kinetic energy along that axis is shared once all atoms move. Inside the host's bands these are rough, since they rest mostly on the perfect crystal's force constants, and are no sharp lines. A small v is a vacancy.", "notes": ["In the search r²SCAN preferred a somewhat different structure, so in r²SCAN this one may be metastable."], "structure_in_r²SCAN": {"shape": "One C lies on a 4-fold site of Si, with 4 O at 1.39 to 1.41 Å. One Sn lies on a 4-fold site of Si, with 4 O at 1.91 to 1.94 Å. Those two atoms are 2.98 Å apart.", "point_group": "C1", "atoms_Å": {"C#1": "0.000 0.000 0.000", "O#2": "-0.193 -0.861 -1.068", "O#3": "-0.439 1.256 -0.403", "O#4": "-0.712 -0.458 1.104", "O#5": "1.363 0.068 0.340", "Sn#6": "1.057 -2.205 -1.711", "Si#7": "2.682 -0.282 -3.756", "O#8": "2.216 -1.701 -3.161", "Si#9": "-1.258 1.797 -1.732", "O#10": "-0.238 2.384 -2.850", "Si#11": "2.390 -0.300 1.587", "O#12": "2.530 0.898 2.678", "Si#13": "-2.253 -0.281 1.645"}, "largest_force_left_eV/Å": 0.008}, "electrons_in_r²SCAN": {"net_spin_μB": 0, "least_gap_within_one_spin_at_the_k_point_eV": 5.09, "energies_of_other_net_spins_above_it_unrelaxed_eV": {"2 μB": 5.14}}, "top_of_the_host's_phonon_bands_in_r²SCAN": "1226 cm⁻¹, from the force constants of a perfect cell of 144 sites. Those lack the long-range field of the longest longitudinal optical waves, which may lie higher, or in a gap. Without that field a gap among the optical bands can also close, and a mode in it then isn't listed.", "local_modes": [{"r²SCAN_wavenumber_cm⁻¹": 1015, "degeneracy": 1, "lies": "in the gap between the host's phonon bands, from 861 to 1062 cm⁻¹", "shares_of_its_kinetic_energy": {"C#1": 0.36, "O#8": 0.24, "Si#7": 0.09, "O#10": 0.07, "O#3": 0.06, "O#2": 0.05}, "moves_for_a_longest_of_1": {"C#1": "0.26 -0.96 -0.09", "O#2": "-0.06 0.26 0.16", "O#3": "-0.12 0.31 -0.08", "O#4": "-0.01 0.10 -0.05", "O#5": "0.01 0.08 0.04", "Si#7": "0.11 0.28 -0.13", "O#8": "-0.28 -0.53 0.37", "Si#9": "-0.05 -0.02 0.02", "O#10": "0.20 0.25 -0.20", "O#12": "-0.03 -0.06 -0.05", "Si#13": "0.01 -0.01 0.05"}, "changes_of_bonds_with_those_moves": {"C#1–O#2": -0.91, "C#1–O#3": 1.26, "C#1–O#4": -0.18, "C#1–O#5": -0.16}, "direction_of_C#1's_move": "85° from the c axis", "isotopes_in_r²SCAN": [{"change": "¹³C in place of ¹²C at C#1", "wavenumber_cm⁻¹": 1008, "shift_cm⁻¹": -7.4}, {"change": "¹⁸O in place of ¹⁶O at O#8", "wavenumber_cm⁻¹": 1011, "shift_cm⁻¹": -3.7}], "by_method_cm⁻¹": {"r²SCAN": 1015, "HSE06": 1054, "PBEsol": 998, "RPBE": 971}, "methods'_range_as_%_of_their_mean": 8.3}, {"r²SCAN_wavenumber_cm⁻¹": 1008, "degeneracy": 1, "lies": "in the gap between the host's phonon bands, from 861 to 1062 cm⁻¹", "shares_of_its_kinetic_energy": {"C#1": 0.36, "O#8": 0.16, "O#4": 0.07, "Si#7": 0.06, "O#3": 0.04, "O#10": 0.03}, "moves_for_a_longest_of_1": {"C#1": "0.08 0.52 -0.85", "O#2": "0.02 -0.01 0.11", "O#3": "0.07 -0.23 0.17", "O#4": "-0.19 -0.11 0.31", "O#5": "0.02 -0.05 0.10", "Si#7": "0.09 0.24 -0.11", "O#8": "-0.23 -0.44 0.30", "O#10": "-0.15 -0.16 0.14", "Si#13": "0.04 0.06 0.01"}, "changes_of_bonds_with_those_moves": {"C#1–O#2": -0.4, "C#1–O#3": -0.97, "C#1–O#4": 1.27, "C#1–O#5": 0.14}, "direction_of_C#1's_move": "32° from the c axis", "isotopes_in_r²SCAN": [{"change": "¹³C in place of ¹²C at C#1", "wavenumber_cm⁻¹": 991, "shift_cm⁻¹": -17.2}, {"change": "¹⁸O in place of ¹⁶O at O#8", "wavenumber_cm⁻¹": 978, "shift_cm⁻¹": -29.9}], "by_method_cm⁻¹": {"r²SCAN": 1008, "HSE06": 1051, "PBEsol": 979, "RPBE": 960}, "methods'_range_as_%_of_their_mean": 9.0}, {"r²SCAN_wavenumber_cm⁻¹": 984, "degeneracy": 1, "lies": "in the gap between the host's phonon bands, from 861 to 1062 cm⁻¹", "shares_of_its_kinetic_energy": {"C#1": 0.5, "O#5": 0.16, "O#12": 0.07, "O#4": 0.04}, "moves_for_a_longest_of_1": {"C#1": "-0.92 -0.19 -0.35", "O#2": "0.11 0.05 0.12", "O#3": "0.02 0.12 -0.05", "O#4": "0.25 0.00 -0.05", "O#5": "0.42 -0.01 0.23", "O#8": "-0.02 -0.06 0.04", "Si#9": "0.04 -0.06 0.04", "O#10": "-0.04 -0.05 0.04", "Si#11": "-0.03 -0.03 -0.04", "O#12": "0.10 0.25 0.16", "Si#13": "-0.06 -0.01 -0.02"}, "changes_of_bonds_with_those_moves": {"C#1–O#2": -0.65, "C#1–O#3": -0.1, "C#1–O#4": -0.42, "C#1–O#5": 1.45}, "direction_of_C#1's_move": "69° from the c axis", "isotopes_in_r²SCAN": [{"change": "¹³C in place of ¹²C at C#1", "wavenumber_cm⁻¹": 965, "shift_cm⁻¹": -19.0}, {"change": "¹⁸O in place of ¹⁶O at O#5", "wavenumber_cm⁻¹": 976, "shift_cm⁻¹": -8.1}], "by_method_cm⁻¹": {"r²SCAN": 984, "HSE06": 1032, "PBEsol": 975, "RPBE": 941}, "methods'_range_as_%_of_their_mean": 9.2}, {"r²SCAN_wavenumber_cm⁻¹": 923, "degeneracy": 1, "lies": "in the gap between the host's phonon bands, from 861 to 1062 cm⁻¹", "shares_of_its_kinetic_energy": {"O#4": 0.28, "Si#13": 0.16, "C#1": 0.16, "O#3": 0.14, "O#5": 0.1, "Si#9": 0.05, "Si#11": 0.04, "O#2": 0.03}, "moves_for_a_longest_of_1": {"C#1": "-0.69 -0.47 0.23", "O#2": "0.27 0.06 -0.14", "O#3": "0.50 -0.24 0.44", "O#4": "-0.86 0.17 0.49", "O#5": "-0.11 0.31 -0.51", "Si#9": "-0.17 0.11 -0.26", "Si#11": "0.15 -0.09 0.21", "O#12": "0.04 0.06 0.01", "Si#13": "0.51 -0.05 -0.25"}, "changes_of_bonds_with_those_moves": {"C#1–O#2": -0.17, "C#1–O#3": -0.23, "C#1–O#5": 0.42}, "isotopes_in_r²SCAN": [{"change": "¹³C in place of ¹²C at C#1", "wavenumber_cm⁻¹": 915, "shift_cm⁻¹": -7.7}]}, {"r²SCAN_wavenumber_cm⁻¹": 886, "degeneracy": 1, "lies": "in the gap between the host's phonon bands, from 861 to 1062 cm⁻¹, but so near them that the longest longitudinal optical waves, which the cell lacks, may reach it", "motion": "It's mostly a motion of other atoms, with under a tenth of its kinetic energy on C#1.", "shares_of_its_kinetic_energy": {"O#5": 0.3, "O#3": 0.24, "Si#11": 0.14, "Si#9": 0.13, "O#2": 0.05, "C#1": 0.05, "O#4": 0.04}, "moves_for_a_longest_of_1": {"C#1": "0.32 -0.13 0.31", "O#2": "-0.38 0.13 -0.11", "O#3": "0.27 -0.59 0.59", "O#4": "-0.11 0.20 -0.25", "O#5": "0.79 -0.02 0.61", "Si#9": "-0.24 0.23 -0.35", "O#10": "-0.04 -0.01 0.04", "Si#11": "-0.36 0.10 -0.36", "O#12": "-0.02 0.04 0.04", "Si#13": "0.00 -0.04 0.06"}, "changes_of_bonds_with_those_moves": {"C#1–O#2": 0.26, "C#1–O#3": -0.48, "C#1–O#4": -0.34, "C#1–O#5": 0.53}, "isotopes_in_r²SCAN": [{"change": "¹³C in place of ¹²C at C#1", "wavenumber_cm⁻¹": 884, "shift_cm⁻¹": -2.3}]}], "light_atoms_in_r²SCAN": [{"atom": "C#1", "neighbours_Å": {"O#2": 1.385, "O#3": 1.39, "O#4": 1.391, "O#5": 1.406}, "principal_axes": [{"axis": "-0.61 0.71 0.36", "force_constant_eV/Å²": 40.7, "own_wavenumber_cm⁻¹": 960, "quartiles_cm⁻¹": [920, 1020, 1050]}, {"axis": "-0.08 0.40 -0.91", "force_constant_eV/Å²": 39.6, "own_wavenumber_cm⁻¹": 947, "quartiles_cm⁻¹": [920, 1010, 1020]}, {"axis": "0.79 0.59 0.19", "force_constant_eV/Å²": 36.9, "own_wavenumber_cm⁻¹": 915, "quartiles_cm⁻¹": [920, 980, 980]}]}], "bonds_by_method_Å": {"mean from C#1 to O#2, O#3, O#4 and O#5": {"r²SCAN": 1.393, "HSE06": 1.385, "PBEsol": 1.395, "RPBE": 1.407}}, "host_crystal": {"primitive_cell_Å": ["4.9192 0.0000 0.0000", "-2.4596 4.2602 0.0000", "0.0000 0.0000 5.4160"], "supercell_matrices": {"72 sites": [[-1, -2, -1], [1, 2, -1], [2, 0, -1]]}}, "run_times": ["r²SCAN relaxation, force constants and local modes, in VASP, in the small cell (72 atoms): 4,999 s on 16 vCPUs (AMD EPYC).", "HSE06 relaxation and displacements, in VASP, in the small cell (72 atoms): 3,845 s on 16 vCPUs (Intel Xeon).", "PBEsol relaxation and displacements, in VASP, in the small cell (72 atoms): 493 s on 16 vCPUs (AMD EPYC).", "RPBE relaxation and displacements, in VASP, in the small cell (72 atoms): 1,032 s on 16 vCPUs (AMD EPYC).", "r²SCAN single point at another spin, in VASP, in the small cell (72 atoms): 197 s on 16 vCPUs (AMD EPYC)."]}